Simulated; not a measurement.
{"formula": "Nb3MoS6", "space_group": "P6_322", "property": "Bader charges", "method": {"name": "r²SCAN, with Bader's analysis of the density", "program": "our DFT code", "known_error": "In our tests on over 100 crystals, our DFT code's and VASP's mean charges of an element differed by 0.01 e in the median, and by about 0.3 e at most, in perchlorates, where our DFT code's match a calculation with all the electrons."}, "notes": ["A Bader charge is not an oxidation state: in a salt it's usually smaller, and in an alloy it also counts how the atoms share the space.", "Our own script averages the atoms' charges, and gives any maximum of the density on a bond between two like atoms of a non-metal or metalloid to those atoms.", "Electrons between the atoms, as in an electride, count as an atom's unless the density has a maximum there.", "The remaining notes are on the crystal's structure and ground state.", "r²SCAN can give a metal moments that are too large, or that the real one lacks, and can choose the wrong order."], "caution": "The crystal's structure or ground state is in some doubt; see the notes after the results.", "structure": {"cell": {"a": 5.798, "c": 12.294}, "sites": [["Nb", "2a", 0, 0, 0], ["Nb", "4f", "1/3", "2/3", 0.5029], ["Mo", "2c", "1/3", "2/3", 0.25], ["S", "12i", 0.0036, 0.335, 0.1275]], "relaxed_in": "r²SCAN", "starting_structure": "a guess, made by putting other elements into another crystal's structure, and relaxing or resizing it with learned potentials"}, "values": {"mean_charges_e": {"Nb": 1.53, "Mo": 1.28, "S": -0.98}, "mean_basin_volumes_Å3": {"Nb": 13.2, "Mo": 13.9, "S": 20.9}}, "ground_state": {"method": "r²SCAN", "program": "our DFT code", "energy_above_hull_meV_per_atom": 24, "magnetic_order": "antiferromagnetic"}, "notes_on_the_results": {"notes": ["The remaining notes are on the crystal's structure and ground state.", "The ground state's bands, in r²SCAN, touch or overlap only slightly, and that functional can close a real gap."]}, "run_times": {"this_property": ["Our DFT code, r²SCAN single point with Bader charges (40 atoms, 120 k-points, spin-polarised): 4.6 min on 16 vCPUs (AMD EPYC)."]}}